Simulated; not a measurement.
{"formula": "CaGe2As2", "space_group": "P4_2mc", "property": "orbital make-up of the electronic states", "method": {"name": "r²SCAN, with Löwdin's projections of the states", "program": "our DFT code", "known_error": "In our tests on 61 crystals, our DFT code and VASP agreed within 0.05 eV on a centre and 1 point on a share nine times in ten, but another choice of orbitals often changes a share by 10 to 60% of itself, and typically moves a centre by 0.1 eV, or by 0.3 for an early metal's d and 0.7 for a metal's p."}, "notes": ["Our DFT code projects the states on free atoms' orbitals, made orthogonal by Löwdin's method, and our own script averages over energy, so counts and shares are approximate.", "A shell's centre is the mean energy of the middle 80% of its filled states, over all its element's atoms, and its marks are the means around their 10% and 90% points. Its count includes its share of the bonds, so a formally empty shell has one too.", "Energies are from the Fermi level, and states are counted down to −17 eV. A shell may have gaps between its marks, so its centre is a mean and needn't be a level. Weight in a distant band can pull a mark far out, and the centre too.", "Densities of states are of both spins, and are converged to about 5%, except beside narrow peaks and in dips. Those at the Fermi level are averaged over about 0.1 eV, so beside a steep edge they take in its tail.", "The rest of the states lies in shells that aren't named, such as most elements' outer s, or in no orbital, as between the atoms. Most metals' empty p shells aren't projected on, so their neighbours' counts and shares take in part of that weight.", "The empty d shell of Ca is projected on for the shares, and not for the counts.", "The d shell of Ca is wide enough to take in part of the neighbours' states, so its weight at the Fermi level can be too high."], "caution": "The crystal's structure or ground state is in some doubt; see the notes after the results.", "structure": {"cell": {"a": 7.616, "c": 8.308}, "sites": [["Ca", "2a", 0, 0, 0], ["Ca", "2c", 0, 0.5, 0.0294], ["Ge", "4e", 0.1621, 0.5, 0.6185], ["Ge", "4e", 0.3312, 0.5, 0.3702], ["As", "8f", 0.2238, 0.2325, 0.7627]], "relaxed_in": "r²SCAN", "starting_structure": "a guess, made by putting other elements into another crystal's structure, and relaxing or resizing it with learned potentials"}, "values": {"filled_shells": {"Ge 4s": {"electrons_per_atom": 1.3, "centre_eV": -9.82, "lower_mark_eV": -13.5, "upper_mark_eV": -5.1}, "Ge 4p": {"electrons_per_atom": 2.6, "centre_eV": null, "lower_mark_eV": null, "upper_mark_eV": -1.9}, "As 4s": {"electrons_per_atom": 1.7, "centre_eV": -11.1, "lower_mark_eV": -13.3, "upper_mark_eV": -5.7}, "As 4p": {"electrons_per_atom": 4.0, "centre_eV": -3.2, "lower_mark_eV": -6.8, "upper_mark_eV": -1.4}}, "states_at_the_fermi_level_per_eV_per_atom": 0.018, "mean_states_per_eV_per_atom_in_ranges_from_the_fermi_level": {"−1.5 to 0 eV": 0.18, "−0.3 to 0 eV": 0.008, "0 to 0.3 eV": 0.11, "0 to 1.5 eV": 0.35}, "shares_at_the_fermi_level_percent": {"Ge 4s": 23, "Ge 4p": 23, "As 4p": 22, "Ca 3d": 19, "As 4s": 2, "the rest": 11}, "states_at_the_fermi_level_per_eV_per_atom_of_its_element": {"Ca 3d": 0.018, "Ge 4s": 0.011, "Ge 4p": 0.01, "As 4s": 0.001, "As 4p": 0.01}}, "ground_state": {"method": "r²SCAN", "program": "our DFT code", "energy_above_hull_meV_per_atom": 105, "magnetic_order": "none"}, "notes_on_the_results": {"notes": ["Part of Ge 4p lies far down, among the s bands, which pull its lower mark down to −11.4 eV, and can pull its centre too, which comes out at −4.87 eV, so neither is given as a value.", "Within 1.5 eV of the Fermi level the density of states, per eV and atom and averaged over about 0.1 eV, is highest (0.58) at +1.40 eV. Within 1.5 eV of the Fermi level it is lowest (0.008) at −0.10 eV.", "The remaining notes are on the crystal's structure and ground state.", "The ground state's bands, in r²SCAN, touch or overlap only slightly, and that functional can close a real gap."]}, "run_times": {"this_property": ["Our DFT code, r²SCAN single point with density of states, 2 runs (20 atoms, 5×5×5 k-mesh, 648-point k-mesh for the density of states): 95 s to 2.0 min each on 16 vCPUs (Intel Xeon).", "Of these, the runs added for the analysis of the shells (methods run: r²SCAN) used 32 vCPU-minutes.", "Of these, the runs added for the analysis of the Fermi level (methods run: r²SCAN) used 25 vCPU-minutes.", "A calculation may also rest on runs that weren't added for it."]}}